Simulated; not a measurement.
{"series": "Ordered monolayers: R = undec-10-enyl; bare monoclinic WO₃(001); 3.69 molecules per nm²", "what_changes": "the head", "about": "These values are gathered from the members' own records, and the series may have further members that aren't given here. A pair of members is compared in the methods that have both. The methods disagree on it if two put it in opposite orders, each by more than any stated margin, and it's otherwise too close to tell if one is within that margin. Signs are counted likewise. A percentage is null where the mean size is within the margin. Agreement between methods doesn't show that they're right.", "quantities": [{"quantity": "the energy of the equation, per molecule, in eV", "methods_and_checks": ["Plane-wave PAW DFT in VASP 6.6.1, at 0 K with no vibrations. rev-vdW-DF2 relaxed the structures, and r²SCAN+rVV10, optB88-vdW and BEEF-vdW are single points on those. These calculations missed our marks against measured monolayers, as their changes of work function are off by 69 to 87%, mostly too negative, and their energies are unchecked. A second, harder search of 55 random layers found a packing over 0.1 eV lower for 3 of them, by up to 0.3 eV (16%). It moved their changes of work function, which depend strongly on the packing, by about 0.14 eV (12%) on average, and by up to 1.6 eV."], "members": [{"member": "R–COOH → RCOO* + H*", "note": "Protons moved as it relaxed. In each cell the molecules have given none to the face, where by the equation they give 2. The values are of the relaxed structure.", "rev-vdW-DF2": -2.05, "r²SCAN+rVV10": -2.16, "optB88-vdW": -2.54, "BEEF-vdW": -1.53}, {"member": "R–PO(OH)₂ → RPO₃H* + H*", "note": "Protons moved as it relaxed. In each cell the molecules have given none to the face, where by the equation they give 2. The values are of the relaxed structure.", "rev-vdW-DF2": -2.69, "r²SCAN+rVV10": -2.82, "optB88-vdW": -3.18, "BEEF-vdW": -2.02}, {"member": "R–SH → RS* + H*", "note": "Protons moved as it relaxed. In each cell the molecules have given none to the face, where by the equation they give 2. The values are of the relaxed structure.", "rev-vdW-DF2": -1.73, "r²SCAN+rVV10": -1.81, "optB88-vdW": -2.18, "BEEF-vdW": -1.21}], "agreement": {"margin": 0.1, "all methods": {"on_each_member's_sign": {"agree": 3, "disagree": 0}, "on_each_pair's_order": {"agree": 3, "disagree": 0}}, "r²SCAN+rVV10 against rev-vdW-DF2": {"on_each_member's_sign": {"agree": 3, "disagree": 0}, "on_each_pair's_order": {"agree": 3, "disagree": 0}, "mean_difference": -0.107, "mean_absolute_difference_as_percent_of_the_mean_size": 4.9, "mean_absolute_difference_in_changes_between_members_as_percent_of_their_mean_size": 5.2}, "optB88-vdW against rev-vdW-DF2": {"on_each_member's_sign": {"agree": 3, "disagree": 0}, "on_each_pair's_order": {"agree": 3, "disagree": 0}, "mean_difference": -0.477, "mean_absolute_difference_as_percent_of_the_mean_size": 22.1, "mean_absolute_difference_in_changes_between_members_as_percent_of_their_mean_size": 4.2}, "BEEF-vdW against rev-vdW-DF2": {"on_each_member's_sign": {"agree": 3, "disagree": 0}, "on_each_pair's_order": {"agree": 3, "disagree": 0}, "mean_difference": 0.57, "mean_absolute_difference_as_percent_of_the_mean_size": 26.4, "mean_absolute_difference_in_changes_between_members_as_percent_of_their_mean_size": 15.6}}}, {"quantity": "the change of work function, in eV", "methods_and_checks": ["Plane-wave PAW DFT in VASP 6.6.1, at 0 K with no vibrations. rev-vdW-DF2 relaxed the structures, and r²SCAN+rVV10, optB88-vdW and BEEF-vdW are single points on those. These calculations missed our marks against measured monolayers, as their changes of work function are off by 69 to 87%, mostly too negative, and their energies are unchecked. A second, harder search of 55 random layers found a packing over 0.1 eV lower for 3 of them, by up to 0.3 eV (16%). It moved their changes of work function, which depend strongly on the packing, by about 0.14 eV (12%) on average, and by up to 1.6 eV."], "members": [{"member": "R–COOH → RCOO* + H*", "note": "Protons moved as it relaxed. In each cell the molecules have given none to the face, where by the equation they give 2. The values are of the relaxed structure.", "rev-vdW-DF2": -1.53, "r²SCAN+rVV10": -1.55, "optB88-vdW": -1.54, "BEEF-vdW": -1.52}, {"member": "R–PO(OH)₂ → RPO₃H* + H*", "note": "Protons moved as it relaxed. In each cell the molecules have given none to the face, where by the equation they give 2. The values are of the relaxed structure.", "rev-vdW-DF2": -1.76, "r²SCAN+rVV10": -1.77, "optB88-vdW": -1.77, "BEEF-vdW": -1.76}, {"member": "R–SH → RS* + H*", "note": "Protons moved as it relaxed. In each cell the molecules have given none to the face, where by the equation they give 2. The values are of the relaxed structure.", "rev-vdW-DF2": -1.57, "r²SCAN+rVV10": -1.57, "optB88-vdW": -1.57, "BEEF-vdW": -1.55}], "agreement": {"margin": 0.3, "all methods": {"on_each_member's_sign": {"agree": 3, "disagree": 0}, "on_each_pair's_order": {"agree": 0, "disagree": 0, "too_close_to_tell": 3}}, "r²SCAN+rVV10 against rev-vdW-DF2": {"on_each_member's_sign": {"agree": 3, "disagree": 0}, "on_each_pair's_order": {"agree": 0, "disagree": 0, "too_close_to_tell": 3}, "mean_difference": -0.01, "mean_absolute_difference_as_percent_of_the_mean_size": 0.6, "mean_absolute_difference_in_changes_between_members_as_percent_of_their_mean_size": null}, "optB88-vdW against rev-vdW-DF2": {"on_each_member's_sign": {"agree": 3, "disagree": 0}, "on_each_pair's_order": {"agree": 0, "disagree": 0, "too_close_to_tell": 3}, "mean_difference": -0.00667, "mean_absolute_difference_as_percent_of_the_mean_size": 0.4, "mean_absolute_difference_in_changes_between_members_as_percent_of_their_mean_size": null}, "BEEF-vdW against rev-vdW-DF2": {"on_each_member's_sign": {"agree": 3, "disagree": 0}, "on_each_pair's_order": {"agree": 0, "disagree": 0, "too_close_to_tell": 3}, "mean_difference": 0.01, "mean_absolute_difference_as_percent_of_the_mean_size": 0.6, "mean_absolute_difference_in_changes_between_members_as_percent_of_their_mean_size": null}}}]}